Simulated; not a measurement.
{"property": "cleavage with guests", "host": "CoSi2", "host_structure": "fluorite-type", "plane": "(1 1 1)", "guest": "Si on Co sites", "coverage": "2.05 per nm², which is 1 in 4 of the plane's own cells", "series": ["The cleavage of fluorite-type CoSi2 on (1 1 1), with guests on Co sites, 1 in 4 cells", "The cleavage of fluorite-type CoSi2 on (1 1 1), with Si on Co sites"], "definition": "The guests lie in an ordered sheet at the cut. The work of separation is the energy to part the crystal at a cut, per unit area, and so is the sum of the two new faces' energies. The rigid one moves the two sides apart with no atom relaxed, and the traction is its slope with the opening. The relaxed work's change for each guest is the guest's energy on the new face less that in the crystal, which is the segregation energy in Rice and Wang's theory of embrittlement. A negative one weakens the crystal. The number of guests is fixed, as in a fast fracture, and every cell is neutral. The relaxed work takes them from their lowest form in the crystal to their lowest on a face, and the rigid one parts the crystal as it has relaxed around them. The rigid values are those of one cut. The cut one layer further along, or one that leaves the guests on the other half, can be weaker. Other defects of the same atoms in the crystal, such as an interstitial guest beside a vacancy, weren't searched, and may be lower. The z axis is the plane's normal, so a slab's upper face is (1 1 1).", "method": "r²SCAN in VASP 6.6.1 (a patched build), on 48 sites that are 12.3 Å thick, in a cell of 7.51 × 7.51 Å at 60°, with about 12.5 Å of vacuum once they're apart. The learned potential PET-MAD ranked the plane's cuts, of which r²SCAN's lowest was taken, and searched the clean faces for a reconstruction in this cell. It then relaxed the guest from the faces' outermost Co sites, and from each sort of Co site in the crystal, in 22 relaxations. r²SCAN relaxed the lowest forms, and every value and structure here is DFT's. In the crystal the plane's lattice and the cell's lean were held, and its height relaxed on the coarser mesh, so the traction at no opening isn't quite zero. The guest was given no moment of its own in its relaxations. In the guest's relaxations, the host's own atoms were given moments only on a face whose clean form has some. Proposed forms in which a layer peels off were left out, since in a metastable crystal they begin another phase. So were clean faces on which the search's heat or hard shakes had put an atom on another element's site, or sunk one metal below another, which takes diffusion. The slab's middle, with 16 of its atoms, was held as in the crystal. The rest was relaxed on 12 k-points, and the energy is on 36 k-points, with Methfessel–Paxton smearing of 0.2 eV and, where its faces differ, a dipole correction. A relaxation had that only if the slab has a gap and its two vacuum levels differ by over 1 eV. The closed cell has the same points in the plane, and its cut was opened by lengthening its third vector, with fewer points along that as it opens, which can move the curve's tail by up to 3% of the work. All values are from plane waves to 600 eV and the PAW datasets Co_sv_GW and Si. Stresses were corrected for the basis's Pulay stress. Moments, parallel on each face, were tried on any d elements among the atoms that lose bonds. A magnetic state is given if it's over 4 meV lower, so where moments are just setting in, a traction can be too high by a few per cent of the peak. PBEsol, RPBE and r²SCAN+rVV10 repeated the key energies, and the traction at r²SCAN's peak, as single points on its structures, strained to their own lattices, but for r²SCAN+rVV10, which is on r²SCAN's. The other functionals had the starting moments of r²SCAN's magnetic states, and tried no others. Bader's charges are from critic2. Neighbours are listed out to 2.81 Å, or to 1.22 times the nearest one's distance if that is more, and gaps are those on the k-mesh. There is no spin–orbit coupling, zero-point motion or temperature.", "known_errors": "Values of this sort haven't been checked against measurements. In a few tests, a finer k-mesh, a thicker slab or single points in a second code, our DFT code, moved a guest's change in the relaxed work by about 0.01 eV, or under 1% of its cell's work. A harder search of 9 random cases moved none by over 0.01 eV. Those forms are included, but a face, or a guest on a site, may have a lower one too. The changes in the rigid work and the traction depend far more on the guest's form, and on how it lies to the cut: with N in AlN, two equally low forms give the first as 0.0 and −1.0 eV. ", "change_in_the_relaxed_work_eV_per_guest": {"r2SCAN": -0.91, "PBEsol": -0.83, "RPBE": -0.76, "r2SCAN+rVV10": -0.94}, "agreement_on_that_change": "The methods agree on the sign. They span 0.18 eV, or 21% of their mean size.", "change_in_the_relaxed_work_percent": {"r2SCAN": -8.9, "PBEsol": -8.0, "RPBE": -9.2, "r2SCAN+rVV10": -8.0}, "change_in_the_rigid_work_eV_per_guest": {"r2SCAN": -0.67, "PBEsol": -0.64, "RPBE": -0.6, "r2SCAN+rVV10": -0.7}, "change_in_the_peak_traction_percent": {"r2SCAN": -2.9, "PBEsol": -1.9, "RPBE": -1.6, "r2SCAN+rVV10": -3.3}, "agreement_on_the_traction's_change": "The methods agree on the sign. They span 1.7 percentage points, or 70% of their mean size.", "relaxed_work_of_separation_J_per_m2": {"with_guests": {"r2SCAN": 3.06, "PBEsol": 3.15, "RPBE": 2.38, "r2SCAN+rVV10": 3.53}, "clean": {"r2SCAN": 3.36, "PBEsol": 3.42, "RPBE": 2.63, "r2SCAN+rVV10": 3.84}}, "peak_traction_GPa": {"with_guests": {"r2SCAN": 29.8, "PBEsol": 28.6, "RPBE": 24.8, "r2SCAN+rVV10": 30.8}, "clean": {"r2SCAN": 30.7, "PBEsol": 29.2, "RPBE": 25.2, "r2SCAN+rVV10": 31.8}}, "cut": {"bonds_broken_in_the_cell": "8 Co–Si of 2.30 Å, 12 Si–Si of 2.66 Å", "outermost_atoms": "4 Si on both faces", "gap_between_its_atomic_planes_ang": 1.53}, "perfect_crystal_r2SCAN": {"space_group": "Fm-3m (225)", "conventional_cell_to_which_the_indices_refer": {"a_ang": 5.313}, "atoms": [{"element": "Si", "neighbours_ang": "4 Co at 2.300, 6 Si at 2.656", "bader_charge_e": 0.61}, {"element": "Co", "neighbours_ang": "8 Si at 2.300", "bader_charge_e": -1.22}]}, "guest_in_the_crystal_r2SCAN": {"distance_from_the_cut's_middle_ang": 1.6, "neighbours_ang": "6 Si at 2.456, 2 Si at 2.476", "bader_charge_e": -0.81, "expansion_along_the_normal_ang": 0.1, "starts_on_the_coarser_mesh": [{"start": "one of the search's", "ended": "as the one given"}], "structure": {"cell_ang": [[7.513, 0.0, 0.0], [3.757, 6.507, 0.0], [-3.757, -2.169, 12.368]], "atoms_ang": ["Si 0.000 0.000 0.931", "Co 1.874 1.082 1.541", "Si -1.889 -1.091 2.354", "Si 1.880 1.085 3.873", "Co 3.757 2.169 4.638", "Si 0.000 0.000 5.395", "Si 3.757 2.169 6.935", "Co 5.639 3.256 7.734", "Si 1.863 1.076 8.465", "Si 5.515 3.184 9.982", "Si 3.757 2.169 11.645", "Si 1.863 3.262 0.810", "Co 3.757 4.342 1.541", "Si 0.000 2.181 2.354", "Si 3.757 4.336 3.873", "Co 5.635 5.422 4.638", "Si 1.880 3.253 5.402", "Si 5.624 5.429 6.922", "Co 7.513 6.502 7.734", "Si 3.757 4.355 8.465", "Si 7.513 6.646 9.982", "Co 9.392 7.591 10.822", "Si 5.515 5.492 11.661", "Si 3.757 -0.017 0.810", "Co 5.639 1.082 1.541", "Si 1.889 -1.091 2.354", "Si 5.634 1.085 3.873", "Co 7.513 2.169 4.638", "Si 3.757 0.001 5.402", "Si 7.513 2.156 6.922", "Co 9.388 3.256 7.734", "Si 5.650 1.076 8.465", "Si 9.512 3.184 9.982", "Co 11.270 4.338 10.822", "Si 7.513 2.030 11.661", "Si 5.650 3.262 0.810", "Co 7.513 4.338 1.555", "Si 3.757 2.169 2.341", "Si 7.513 4.338 3.880", "Co 9.392 5.422 4.638", "Si 5.634 3.253 5.402", "Si 9.403 5.429 6.922", "Co 11.270 6.507 7.721", "Si 7.513 4.338 8.345", "Si 11.270 6.507 9.998", "Co 13.148 7.591 10.822", "Si 9.512 5.492 11.661", "Si 7.513 4.338 10.822"]}}, "guest_on_a_face_r2SCAN": {"face": "upper", "height_over_the_host's_outermost_atom_ang": -0.34, "neighbours_ang": "3 Si at 2.378, 3 Si at 2.534, 1 Si at 2.782", "bader_charge_e": -0.49, "work_function_eV": {"upper_face": 4.58, "lower_face": 5.26}, "starts_on_the_coarser_mesh": [{"start": "one of the search's", "ended": "as the one given"}], "structure": {"cell_ang": [[7.513, 0.0, 0.0], [3.757, 6.507, 0.0], [0.0, 0.0, 23.2]], "atoms_ang": ["Si 0.001 -0.001 6.403", "Co 1.880 1.084 7.033", "Si -1.882 -1.088 7.794", "Si 1.875 1.081 9.334", "Co 3.758 2.168 10.084", "Si 0.001 -0.001 10.851", "Si 3.758 2.168 12.385", "Co 5.636 3.253 13.151", "Si 1.880 1.084 13.893", "Si 5.582 3.222 15.415", "Si 3.758 2.168 16.801", "Si 1.878 3.254 6.384", "Co 3.758 4.336 7.033", "Si 0.001 2.174 7.794", "Si 3.758 4.342 9.334", "Co 5.636 5.422 10.084", "Si 1.879 3.253 10.851", "Si 5.636 5.422 12.385", "Co 7.514 6.506 13.151", "Si 3.758 4.337 13.893", "Si 7.514 6.568 15.415", "Co 9.385 7.595 16.215", "Si 5.475 5.514 16.954", "Si 3.758 -0.002 6.384", "Co 5.635 1.084 7.033", "Si 1.884 -1.088 7.794", "Si 5.640 1.081 9.334", "Co 7.514 2.168 10.084", "Si 3.758 -0.001 10.851", "Si 7.514 2.168 12.385", "Co 9.393 3.253 13.151", "Si 5.636 1.084 13.893", "Si 9.447 3.222 15.415", "Co 11.271 4.329 16.215", "Si 7.514 1.983 16.954", "Si 5.637 3.254 6.384", "Co 7.514 4.337 7.022", "Si 3.758 2.168 7.795", "Si 7.514 4.337 9.329", "Co 9.393 5.422 10.084", "Si 5.636 3.253 10.851", "Si 9.393 5.422 12.385", "Co 11.271 6.506 13.151", "Si 7.514 4.337 13.834", "Si 11.271 6.506 15.387", "Co 13.156 7.595 16.215", "Si 9.553 5.514 16.954", "Si 7.514 4.337 16.616"]}}, "clean_slab_r2SCAN": {"work_function_eV": 5.18, "largest_move_from_the_crystal's_sites_ang": 0.13}, "rigid_opening_with_guests_r2SCAN": {"columns": ["opening_ang", "energy_J_per_m2", "traction_GPa"], "rows": ["0 | 0.0 | 0.19", "0.25 | 0.391 | 26.1", "0.45 | 0.963 | 29.8", "0.65 | 1.538 | 27.2", "0.9 | 2.133 | 20.2", "1.4 | 2.776 | 6.95", "2.2 | 3.063 | 2.34", "apart | 3.262 | –"]}, "rigid_opening_clean_r2SCAN": {"columns": ["opening_ang", "energy_J_per_m2", "traction_GPa"], "rows": ["0 | 0.0 | 0.26", "0.25 | 0.413 | 27.4", "0.45 | 1.008 | 30.7", "0.65 | 1.592 | 27.8", "0.9 | 2.206 | 21.7", "1.4 | 2.965 | 8.74", "2.2 | 3.303 | 2.13", "apart | 3.483 | –"]}, "run_times": ["r²SCAN relaxation of the crystal, in VASP (3 atoms): 308 s on 16 vCPUs (AMD EPYC).", "a search of cuts and their faces on the learned potential PET-MAD (12 atoms): 137 s on 16 vCPUs (AMD EPYC).", "r²SCAN relaxation of a slab, in VASP (12 atoms): 351 s on 16 vCPUs (AMD EPYC).", "r²SCAN trial of moments, in VASP (12 atoms): 298 s on 16 vCPUs (AMD EPYC).", "r²SCAN relaxation of a slab, from a shake, in VASP (12 atoms): 1,042 s on 16 vCPUs (AMD EPYC).", "a search of faces in a wider cell on the learned potential PET-MAD (48 atoms): 254 s on 16 vCPUs (Intel Xeon).", "r²SCAN relaxation of a slab, in VASP, 2 runs (48 atoms): 538 to 1,681 s each on 32 vCPUs (AMD EPYC, Intel Xeon).", "r²SCAN trial of moments, in VASP (48 atoms): 1,519 s on 32 vCPUs (AMD EPYC).", "r²SCAN relaxation of a slab, from a shake, in VASP (48 atoms): 2,928 s on 32 vCPUs (AMD EPYC).", "a search of a guest's sites on the learned potential PET-MAD (48 atoms): 115 s on 16 vCPUs (AMD EPYC).", "r²SCAN single point of the closed cell, in VASP, 3 runs (48 atoms): 535 to 831 s each on 32 vCPUs (AMD EPYC, Intel Xeon).", "r²SCAN single point of a slab, in VASP, 4 runs (48 atoms): 1,134 to 3,865 s each on 32 vCPUs (AMD EPYC).", "r²SCAN single point of a partly opened cut, in VASP, 12 runs (48 atoms): 600 to 3,451 s each on 32 vCPUs (AMD EPYC, Intel Xeon).", "PBEsol relaxation of the crystal, in VASP (3 atoms): 21 s on 16 vCPUs (AMD EPYC).", "PBEsol single point of the closed cell, in VASP, 2 runs (48 atoms): 426 to 1,053 s each on 32 vCPUs (AMD EPYC).", "PBEsol single point of a slab, in VASP, 4 runs (48 atoms): 620 to 856 s each on 32 vCPUs (AMD EPYC, Intel Xeon).", "PBEsol single point of a partly opened cut, in VASP, 2 runs (48 atoms): 402 to 433 s each on 32 vCPUs (AMD EPYC, Intel Xeon).", "RPBE relaxation of the crystal, in VASP (3 atoms): 29 s on 16 vCPUs (AMD EPYC).", "RPBE single point of the closed cell, in VASP, 2 runs (48 atoms): 679 to 1,345 s each on 32 vCPUs (AMD EPYC).", "RPBE single point of a slab, in VASP, 4 runs (48 atoms): 578 to 831 s each on 32 vCPUs (AMD EPYC, Intel Xeon).", "RPBE single point of a partly opened cut, in VASP, 2 runs (48 atoms): 501 to 777 s each on 32 vCPUs (AMD EPYC).", "r²SCAN+rVV10 single point of the closed cell, in VASP, 2 runs (48 atoms): 853 to 1,139 s each on 32 vCPUs (AMD EPYC).", "r²SCAN+rVV10 single point of a slab, in VASP, 4 runs (48 atoms): 1,150 to 1,586 s each on 32 vCPUs (AMD EPYC, Intel Xeon).", "r²SCAN+rVV10 single point of a partly opened cut, in VASP, 2 runs (48 atoms): 1,111 to 1,664 s each on 32 vCPUs (AMD EPYC).", "r²SCAN relaxation of the crystal with its guest, in VASP (48 atoms): 1,843 s on 32 vCPUs (AMD EPYC)."]}